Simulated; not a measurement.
{"formula": "Rb3Ga(IO3)6", "space_group": "P-1", "property": "Bader charges", "method": {"name": "r²SCAN, with Bader's analysis of the density", "program": "our DFT code", "known_error": "In our tests on over 100 crystals, our DFT code's and VASP's mean charges of an element differed by 0.01 e in the median, and by about 0.3 e at most, in perchlorates, where our DFT code's match a calculation with all the electrons."}, "notes": ["Sites are numbered by element in the order of the structure's list, and are given only where an element's atoms differ by 0.05 e or more.", "A Bader charge is not an oxidation state: in a salt it's usually smaller, and in an alloy it also counts how the atoms share the space.", "Our own script averages the atoms' charges, and gives any maximum of the density on a bond between two like atoms of a non-metal or metalloid to those atoms.", "The values leave out spin–orbit coupling.", "The remaining notes are on the crystal's structure and ground state.", "The gap in r²SCAN is typically 20 to 30% too narrow, by our tests."], "structure": {"cell": {"a": 7.045, "b": 7.045, "c": 10.645, "alpha": 88.31, "beta": 70.58, "gamma": 73.18}, "sites": [["Rb", "1a", 0, 0, 0], ["Rb", "2i", 0.1671, 0.0214, 0.6028], ["Ga", "1e", 0.5, 0.5, 0], ["I", "2i", 0.0191, 0.5317, 0.8121], ["I", "2i", 0.4087, 0.4475, 0.3562], ["I", "2i", 0.448, 0.947, 0.1871], ["O", "2i", 0.0367, 0.5469, 0.3279], ["O", "2i", 0.0879, 0.2009, 0.184], ["O", "2i", 0.1917, 0.5365, 0.0512], ["O", "2i", 0.2849, 0.1652, 0.8151], ["O", "2i", 0.3042, 0.8386, 0.3295], ["O", "2i", 0.3381, 0.5712, 0.6244], ["O", "2i", 0.4095, 0.1932, 0.3861], ["O", "2i", 0.4342, 0.7937, 0.0532], ["O", "2i", 0.4798, 0.5942, 0.8272]], "relaxed_in": "r²SCAN", "starting_structure": "a guess, made by putting other elements into another crystal's structure, and relaxing or resizing it with learned potentials"}, "values": {"mean_charges_e": {"Rb": 0.89, "Ga": 2.09, "I": 2.7, "O": -1.16}, "charges_of_unlike_sites_e": {"O1": -1.12, "O2": -1.17, "O3": -1.19, "O4": -1.17, "O5": -1.14, "O6": -1.15, "O7": -1.15, "O8": -1.19, "O9": -1.19}, "mean_basin_volumes_Å3": {"Rb": 25.7, "Ga": 7.2, "I": 16.2, "O": 16.2}}, "ground_state": {"method": "r²SCAN", "program": "our DFT code", "energy_above_hull_meV_per_atom": 2, "magnetic_order": "none"}, "run_times": {"this_property": ["Our DFT code, r²SCAN single point with Bader charges (28 atoms, 90 k-points): 41 s on 16 vCPUs (Intel Xeon)."]}}